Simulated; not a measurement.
{"property": "nucleation of a metal on a surface: a small cluster, flat against heaped", "metal": "Sb", "atoms": 6, "substrate": "monolayer 1T-PtSe₂", "series": ["Sb clusters on monolayer 1T-PtSe₂, by the number of atoms", "Clusters of 6 atoms on monolayer 1T-PtSe₂, by the metal", "Clusters of 6 Sb atoms, by the substrate"], "slab": "It's one free-standing layer. Its cell has 48 atoms.", "method": "Plane-wave PAW DFT in our DFT code, with a dipole correction, a 2×2 k-mesh and 0.03 eV of Gaussian smearing, from which the energies are extrapolated to none. r²SCAN+rVV10 (cutoff 570 eV) chose the structures. PBEsol (420 eV) and rev-vdW-DF2 (420 eV) relaxed those again wherever they give a value, with no wider search. Each of these has its own lattice constant. HSE06+D3(BJ) (420 eV) gives single points on r²SCAN+rVV10's structures. In our DFT code each final energy had a search for lower electronic states with collinear spins, which doesn't try every magnetic order. There is no spin–orbit, zero-point or thermal term, and no vibrations were calculated. The free atom is in each method's lowest state, which needn't be the real atom's.", "search": "The learned potentials PET-MAD-S v1.6.0 and PET-OMat-S v1.0.0 (with D3) and a third one relaxed 490 random, grown and altered starts, and any that split or came within 4.3 Å of its periodic image was dropped. r²SCAN+rVV10 at 450 eV on a 1×1 k-mesh shifted off Γ began to relax 22 of their low structures, and went on with 8, of which 4 had the full settings. A potential also chose some of the relaxations' steps, but every structure here ends on DFT's own forces (at most 0.06 eV/Å, or 0.08 in the other relaxed methods).", "definitions": "A cluster is heaped if an atom sits on top of others, or stands over 1.2 Å above one and clearly further from the slab, so an upright one counts. Any other is called flat, and can be tilted, puckered or even three-dimensional. Either may be a saddle. One under which a bond of the slab has parted counts apart, as reacted. Reactions, alloying and defects weren't searched for. But for their difference, the energies are of the lower of flat and heaped, and a positive binding is a gain.", "known_errors": "This method missed our own marks against measurements. In r²SCAN+rVV10, dimers' binding on metals had a median error of 47% (0.09 eV; always guessing the measured median gives 34%), too strong in 6 of 14, with the right sign in 10 of 11 changes over 0.1 eV. Lone atoms' binding, nearly all on metals, had a median error of 26% (0.53 eV; always guessing the measured median gives 15%), too strong in 21 of 26, with the right sign in 48 of 62 changes over 0.1 eV. Whether the flat cluster of six is the lower gave the observed wetting in 50 of 59 pairs, and wrongly said 'wets' in 9 and 'does not wet' in 0, while guessing that metals alone are wetted gets 50. No nitride, silica or passivated face was among these. A search of twice the effort from another seed, on 25 random pairs of this sort, ended over 0.1 eV lower for 8 of 129 structures and as much higher for 1 (by at most 1.2 eV, or 11% of that one's binding against free atoms). It found 6 forms that the first hadn't, and missed 3. With a denser mesh (and a metal one layer thicker) or a wider sheet, the binding per atom of 12 clusters of four against free atoms moved by at most 0.09 eV (2%). Heaped less flat moved by at most 0.11 eV (10% of its mean size), but for one case whose new search missed the lowest heap, by 2.0 eV.", "doubts": ["Some of these results are doubtful; see the notes after them."], "note": "Its flat form's atoms differ in height by 1.1 Å, so that form isn't a level layer.", "energies_eV": {"heaped less flat, for the whole cluster (positive if flat is lower)": {"r²SCAN+rVV10": -1.81, "rev-vdW-DF2": -1.55, "HSE06+D3(BJ)": -1.67}, "binding per atom, against lone adatoms": {"r²SCAN+rVV10": 1.77, "PBEsol": 1.83, "rev-vdW-DF2": 1.73, "HSE06+D3(BJ)": 1.79}, "binding of the last atom, against a lone adatom": {"r²SCAN+rVV10": 2.09, "PBEsol": 2.3, "rev-vdW-DF2": 2.04}, "binding per atom, against free atoms": {"r²SCAN+rVV10": 2.39, "PBEsol": 2.73, "rev-vdW-DF2": 2.56, "HSE06+D3(BJ)": 2.57}, "binding against two clusters, of 4 and 2 atoms": {"r²SCAN+rVV10": 1.33, "PBEsol": 1.46, "rev-vdW-DF2": 1.18, "HSE06+D3(BJ)": 1.39}, "binding against two clusters, of 3 and 3 atoms": {"r²SCAN+rVV10": 2.17, "PBEsol": 2.19, "rev-vdW-DF2": 1.84}}, "agreement_on_the_sign": {"heaped less flat, for the whole cluster (positive if flat is lower)": "all 3 methods agree", "binding per atom, against lone adatoms": "all 4 methods agree"}, "changes_of_form": ["In PBEsol the flat cluster became heaped."], "structures_in_r²SCAN+rVV10": {"surface_cell_ang": [[14.74, 0.0], [7.37, 12.76]], "flat": {"shape": "three-dimensional", "raised_atoms": 0, "distances_between_neighbours_ang": [2.67, 2.68, 2.69, 2.94, 2.96, 2.97, 2.98], "each_atom's_nearest_in_the_slab_ang": ["Se 4.13", "Se 4.22", "Se 3.14, Se 3.48", "Se 3.52", "Se 3.41", "Se 2.94"], "heights_over_the_clean_slab's_highest_atom_but_H_ang": [3.79, 3.86, 2.72, 2.96, 3.13, 2.74], "largest_move_of_a_slab_atom_but_H_ang": 0.04, "bader_charge_e": 0.32, "atoms'_Hirshfeld_moments_muB": [0.3, 0.0, 0.0, -0.2, 0.1, 0.0], "moment_of_the_cell_muB": 0.0, "highest_filled_and_lowest_empty_level_on_the_mesh_from_the_vacuum_eV": [-4.99, -4.42], "binding_within_the_cluster_lifted_off_and_frozen_eV": 11.16, "binding_of_that_frozen_cluster_to_the_slab_eV": 1.37, "distance_to_its_periodic_image_ang": 8.5, "atoms_from_its_middle_ang": ["Sb -3.04 -0.45 0.59", "Sb 0.67 -1.01 0.66", "Sb -0.71 1.00 -0.48", "Sb -1.67 -2.59 -0.24", "Sb 1.72 2.67 -0.07", "Sb 3.04 0.38 -0.46"], "nearest_slab_atoms_ang": ["Se 2.23 -0.32 -3.20", "Se -1.46 -0.34 -3.22", "Se 0.37 2.88 -3.20"]}, "heaped": {"shape": "three-dimensional", "raised_atoms": 3, "distances_between_neighbours_ang": [2.83, 2.83, 2.83, 2.85, 2.85, 2.85, 2.94, 2.95, 2.95], "each_atom's_nearest_in_the_slab_ang": ["Se 6.01", "Se 6.01", "Se 6.01", "Se 3.28", "Se 3.29", "Se 3.28"], "heights_over_the_clean_slab's_highest_atom_but_H_ang": [5.76, 5.78, 5.78, 2.82, 2.84, 2.84], "largest_move_of_a_slab_atom_but_H_ang": 0.04, "bader_charge_e": 0.21, "atoms'_Hirshfeld_moments_muB": [0.0, 0.0, 0.0, 0.0, 0.0, 0.0], "moment_of_the_cell_muB": 0.0, "highest_filled_and_lowest_empty_level_on_the_mesh_from_the_vacuum_eV": [-5.48, -4.31], "binding_within_the_cluster_lifted_off_and_frozen_eV": 13.26, "binding_of_that_frozen_cluster_to_the_slab_eV": 1.09, "distance_to_its_periodic_image_ang": 11.9, "atoms_from_its_middle_ang": ["Sb 1.42 0.83 1.46", "Sb -1.41 0.82 1.48", "Sb 0.01 -1.62 1.48", "Sb 1.42 0.82 -1.48", "Sb -0.01 -1.66 -1.46", "Sb -1.44 0.81 -1.47"], "nearest_slab_atoms_ang": ["Se -0.02 -0.02 -4.31", "Se 1.82 3.20 -4.30", "Se 3.68 -0.03 -4.30", "Se -1.85 3.20 -4.30", "Se 1.84 -3.21 -4.30", "Se -3.72 -0.03 -4.30", "Se -1.88 -3.21 -4.30"]}}, "states_in_HSE06+D3(BJ)": {"flat": {"moment_of_the_cell_muB": 0.0, "highest_filled_and_lowest_empty_level_on_the_mesh_from_the_vacuum_eV": [-5.08, -4.26]}, "heaped": {"moment_of_the_cell_muB": 0.0, "highest_filled_and_lowest_empty_level_on_the_mesh_from_the_vacuum_eV": [-5.67, -4.16]}, "clean slab": {"band_edges_from_the_vacuum_on_a_3x3_mesh_through_Gamma_eV": [-6.08, -4.12]}, "D3's_part_of_heaped_less_flat_which_can_jump_with_coordination_eV": 0.63}, "lone_adatom": {"binding_against_the_free_atom_eV": {"r²SCAN+rVV10": 0.62, "PBEsol": 0.91, "rev-vdW-DF2": 0.83, "HSE06+D3(BJ)": 0.78}, "in_r²SCAN+rVV10": {"each_atom's_nearest_in_the_slab_ang": ["Se 2.93, Se 2.94, Se 2.96"], "heights_over_the_clean_slab's_highest_atom_but_H_ang": [2.13], "largest_move_of_a_slab_atom_but_H_ang": 0.08, "bader_charge_e": 0.33, "atoms'_Hirshfeld_moments_muB": [1.6], "moment_of_the_cell_muB": 3.0, "highest_filled_and_lowest_empty_level_on_the_mesh_from_the_vacuum_eV": [-5.09, -4.76]}}, "free_atom's_unpaired_electrons": {"r²SCAN+rVV10": 3.0, "PBEsol": 3.0, "rev-vdW-DF2": 3.0, "HSE06+D3(BJ)": 3.0, "r²SCAN+rVV10 in VASP": 3.0}, "clean_slab_in_r²SCAN+rVV10": {"band_edges_from_the_vacuum_on_a_3x3_mesh_through_Gamma_eV": [-5.95, -4.36]}, "other_runs": "Those of the lone adatom, the clean slab and the other references are in this pair's record of two atoms, and each smaller cluster's in its own.", "notes_on_the_results": {"doubts": ["The lone adatom is only metastable. A separate search found one that stretches or opens a bond of the surface, and is more strongly bound by 0.61 eV in PBEsol (40% of its binding), 0.52 eV in rev-vdW-DF2 (39% of its binding) and 0.44 eV in r²SCAN+rVV10 (42% of its binding)."]}, "run_times": ["relaxations with a learned potential, and not DFT, 5 runs (54 atoms): 1 to 38 s each on one shared H100.", "search for a cluster's structures on the learned potential PET-MAD-S v1.6.0 (54 atoms): 235 s on 8 vCPUs (AMD EPYC).", "search for a cluster's structures on the learned potential PET-OMat-S v1.0.0 (54 atoms): 158 s on 8 vCPUs (Intel Xeon).", "r²SCAN+rVV10 points of a first look at a cluster, in our DFT code, 14 runs (54 atoms): 11 to 21 s each on one H100.", "r²SCAN+rVV10 points of a first look at a cluster (first steps chosen on PET-MAD-S v1.6.0, corrected to them), in our DFT code, 5 runs (54 atoms): 18 to 22 s each on one H100.", "r²SCAN+rVV10 points of a first look at a cluster (first steps chosen on PET-OMat-S v1.0.0, corrected to them), in our DFT code, 3 runs (54 atoms): 22 to 30 s each on one H100.", "r²SCAN+rVV10 points that relax a cluster, in our DFT code, 5 runs (54 atoms): 8 to 16 s each on one H100.", "r²SCAN+rVV10 points that relax a cluster (first steps chosen on PET-MAD-S v1.6.0, corrected to them), in our DFT code, 2 runs (54 atoms): 17 to 37 s each on one H100.", "r²SCAN+rVV10 points that relax a cluster, with the search for lower states, in our DFT code, 3 runs (54 atoms): 34 to 58 s each on one H100.", "r²SCAN+rVV10 points that relax a cluster, with the search for lower states (first steps chosen on PET-MAD-S v1.6.0, corrected to them), in our DFT code (54 atoms): 43 s on one H100.", "PBEsol points that relax a cluster, with the search for lower states, in our DFT code, 2 runs (54 atoms): 18 to 29 s each on one H100.", "rev-vdW-DF2 points that relax a cluster, with the search for lower states, in our DFT code, 2 runs (54 atoms): 17 to 25 s each on one H100.", "HSE06+D3(BJ) single point of a cluster on its slab, with the search for lower states, in our DFT code, 2 runs (54 atoms): 46 to 79 s each on one H100.", "r²SCAN+rVV10 single points of a cluster lifted off its slab, with the search for lower states, in our DFT code, 2 runs (6 atoms): 11 to 17 s each on one H100."]}